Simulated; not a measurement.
{"material": "P-6m2 MoP(10-10) on P4₂/mnm NiF₂(110)", "family": "metals on semiconductors and insulators", "design": {"substrate": "NiF2", "film": "MoP", "fit": 1}, "method": "One abrupt interface between two stoichiometric slabs in vacuum, at 0 K, with the film strained to the substrate. Indices are on the axes of each space group's standard setting. Each crystal was relaxed beforehand in r²SCAN+rVV10 in VASP. The learned potential PET-MAD ranked its faces and endings, and with D3 chose the arrangement, and but for magnetic metals and some other magnets set the film's thinning and inner displacements and each slab's far face, which DFT holds as they are. r²SCAN+rVV10 in our DFT code (PAW, 480 eV, dipole correction) relaxed up to 6 Å on each side of the interface, and the same atoms of each slab alone, for up to three pairs of endings. The values are those of the pair with the highest work of separation less the cost of its two cuts, which is the potential's less what the bare slabs gain in DFT. Band edges are those of the unstrained bulk crystals in HSE06, plus any spin–orbit shift from r²SCAN in VASP, lined up by the atoms' potentials in each slab's middle, and followed to the interface along any field there.", "check_against_measurements": {"summary": "The barriers were compared with published measurements on 249 pairs, whatever face was measured and with a pair's two barriers related by its measured gap, and were 0.45 eV off for electrons and 0.53 for holes (root mean square), with the largest misses on wide gaps. Their differences between two substrates under one metal beat predicting none, though for electrons only narrowly without the gaps of over 5 eV, but those between two metals on one substrate didn't: they were 0.44 eV off against 0.38, though 70% of those measured at 0.2 eV or more had the right sign. The works were compared with those of 62 pairs, mostly from liquid drops on ceramics or glass and then raised by 28% (the median by which the solid metals' calculated surface energies exceed their liquids' measured surface tensions), and were 0.76 J/m² too high on average, most of all on nitrides, SiC and diamond, and their differences were worse than predicting none (1.04 against 0.54 J/m²). The dipole is unchecked. Where two metals' barriers were calculated to differ by 0.65 eV or more, the measured difference was typically a third of that, so a ranking of metals is the calculation's, and may not hold in real contacts. The 25 electron barriers that were calculated at 0.6 eV or less, with 1.5 eV or more for holes, were 0.5 eV too low on average. About a fifth of the library was added after this comparison: most of its magnets, ordered alloys and semimetals, every crystal of over 24 atoms, and those with Pr, Nd or a noble gas. Eleven electron barriers with those metals, seven of them Cr's, were then 0.77 eV off, or 0.43 without Cr on BN, which was 2.2 eV too low. Three more were stopped unfinished.", "properties": {"electron barrier": {"bar": "missed, with an error in a change of substrate of 0.63 eV, against a bar of 0.40 and 1.31 for predicting no change", "least_change_taken_as_resolved": "0.65 eV"}, "hole barrier": {"bar": "missed, with an error in a change of substrate of 0.80 eV, against a bar of 0.40 and 1.71 for predicting no change", "least_change_taken_as_resolved": "0.8 eV"}}, "failed": {"a barrier's change between two metals on one substrate": "an error of 0.44 eV, against a bar of 0.40 and 0.38 for predicting no change", "work of separation": "an error in a change of 1.04 J/m², against a bar of 0.45 and 0.54 for predicting no change"}}, "known_limit": "Against measurements of liquid metals on crystals with a gap, this method's works of separation did worse than predicting no change. They are those of ideal, clean faces, and can be many times the measured ones, above all on diamond, SiC and nitrides.", "warnings": ["HSE06 can miss a magnet's gap by over 1 eV. It makes those of iron(III)'s and chromium(III)'s oxides too wide, and those of manganese(II)'s compounds too narrow.", "Nothing tests how far the two crystals would react in time, or whether this interface could be grown. Other faces, endings or oxygen contents can give very different values."], "substrate": {"formula": "NiF2", "space_group": "P4_2/mnm", "lattice_lengths_A": [4.618, 4.618, 3.058], "face": "(110)", "cells_in_the_ending": 1, "outer_planes_before_relaxing": "F, Ni₂F₂ at 1.3 Å, F at 2.6 Å", "on_the_relaxed_bare_face": "each element's outermost atom lies at a depth of 0.0 Å for F and 1.2 Å for Ni", "space_group_note": "The group is that without the spins. The cell was relaxed in a magnetic order of lower symmetry.", "hse06_gap_eV": 5.99, "r2scan_rvv10_gap_without_spin_orbit_coupling_eV": 3.04, "spin_orbit_coupling_included": false, "bare_ionisation_energy_eV": 9.38, "bare_electron_affinity_eV": 3.39}, "film": {"formula": "MoP", "space_group": "P-6m2", "lattice_lengths_A": [3.229, 3.229, 3.18], "face": "(10-10)", "cells_in_the_ending": 1, "outer_planes_before_relaxing": "P, Mo at 0.9 Å, P at 2.8 Å", "on_the_relaxed_bare_face": "each element's outermost atom lies at a depth of 0.0 Å for P and 1.1 Å for Mo", "note": "The lattice lengths are the unstrained crystal's, and the bare levels the strained film's.", "bare_work_function_eV": 5.45}, "fit": "2 cells of MoP(10-10) on 1 of NiF₂(110), with [0001] along [001], in 20.0 Å² and 56 atoms; the film is strained by +1.1% and −3.8% in the plane and +1.5% along its normal", "values": {"electron_barrier_eV": 2.59, "hole_barrier_eV": 3.4, "work_of_separation_J_per_m2": 0.74, "shortest_distance_across_A": 1.88, "interface_dipole_eV": -0.53}, "standard_errors": {}, "definitions": {"electron_barrier_eV": "The substrate's conduction edge less the Fermi level.", "hole_barrier_eV": "The Fermi level less the substrate's valence edge.", "work_of_separation_J_per_m2": "The energy to part the interface into two relaxed slabs, with the film still strained.", "shortest_distance_across_A": "The shortest distance between an atom of the substrate and one of the film.", "interface_dipole_eV": "How far joining raises the film's levels against the substrate's, from where a common vacuum level puts them."}, "search": ["the learned potential PET-MAD, with D3's dispersion, relaxed 32 placings, and has a work of separation of 0.67 J/m² for this one", "NiF₂ ends, before relaxing and in one cell of its face, in F, Ni₂F₂ at 1.3 Å, F at 2.6 Å", "MoP ends, before relaxing and in one cell of its face, in P, Mo at 0.9 Å, P at 2.8 Å", "the potential has no spin, and was given Mg in place of Ni"], "other_endings": [], "bonding": "shortest distance across 1.88 Å (P–F, the film's atom first); contacts within 1.17 times their covalent radii and 0.7 Å of both atoms' shortest: P–F 5.0 per nm² at 1.88 Å, P–Ni 5.0 per nm² at 2.41 Å", "magnetism": ["bulk NiF₂ is antiferromagnetic, with 1.7 µB on Ni, which came lowest from 7 collinear starts in VASP's r²SCAN before it was relaxed, by 14 meV for each magnetic atom; longer and non-collinear orders weren't tried, and the real crystal's may differ", "in our DFT code's spheres, which differ from VASP's, its magnetic atoms nearest the interface have 1.6 to 1.7 µB on Ni, against 1.7 µB on Ni at the bare face; inside the slab they have 1.7 µB on Ni", "NiF₂'s cells are counted as magnetic ones, and its slab's moments needn't cancel", "with spins started as in the bulk, the joined cell has −0.2 µB, and its parts 0.0"], "moments_of_the_structures_atoms_bohr_magnetons": [-0.09, 1.66, -1.68, 0.04, 0.04, -0.02, -0.02, 1.7, -1.69, 0.03, 0.03, -0.04, -0.04, 1.7, -1.7, 0.04, 0.04, -0.04, -0.04, 1.7, -1.7, 0.03, 0.03, -0.03, -0.03, 1.69, -1.7, 0.04, 0.04, -0.05, -0.04, 1.58, -1.67, 0.03, 0.03, -0.05, -0.0, 0.0, -0.0, 0.0, -0.0, 0.0, -0.01, 0.0, -0.05, 0.01, -0.0, 0.0, 0.01, 0.0, -0.0, -0.0, 0.0, 0.0, -0.05, 0.04], "structure": {"cell_A": [[3.058, 0.0, 0.0], [0.0, 6.531, 0.0], [0.0, 0.0, 46.08]], "symbols": "F Ni Ni F F F F Ni Ni F F F F Ni Ni F F F F Ni Ni F F F F Ni Ni F F F F Ni Ni F F F Mo P Mo P Mo P Mo P Mo P Mo P Mo P Mo P Mo P Mo P", "substrate_atoms": 36, "positions_from_the_learned_potential_A": [[3.06, 0.0, 6.61], [3.06, 3.27, 8.0], [1.53, 6.53, 7.74], [1.53, 2.04, 7.79], [1.53, 4.5, 7.79], [0.0, 6.53, 9.15], [3.06, 3.27, 9.9], [0.0, 6.53, 11.12], [1.53, 3.26, 11.19], [1.53, 5.24, 11.15], [1.53, 1.29, 11.15], [0.0, 3.27, 12.44], [0.0, 0.0, 13.13], [0.0, 3.27, 14.41], [1.53, 0.0, 14.41], [1.53, 1.98, 14.41], [1.53, 4.55, 14.41], [0.0, 0.0, 15.7], [0.0, 3.27, 16.39], [0.0, 0.0, 17.68], [1.53, 3.27, 17.68], [1.53, 5.24, 17.68], [1.53, 1.29, 17.68], [0.0, 3.27, 18.97], [0.0, 0.0, 19.66], [3.06, 3.26, 20.91], [1.53, 6.53, 20.94], [1.53, 1.97, 20.95], [1.53, 4.55, 20.94], [0.0, 6.53, 22.25], [3.06, 3.27, 22.87], [3.06, 6.53, 24.23], [1.53, 3.27, 24.13], [1.53, 5.26, 24.25], [1.53, 1.27, 24.24], [3.06, 3.26, 25.36], [1.53, 1.64, 39.47], [3.06, 3.27, 38.74], [1.53, 3.27, 36.82], [3.06, 4.91, 35.87], [1.53, 1.64, 33.99], [3.06, 3.27, 33.04], [1.53, 3.27, 31.16], [3.06, 4.91, 30.22], [1.53, 4.93, 28.37], [3.06, 3.27, 27.6], [1.53, 4.9, 39.47], [3.06, 0.0, 38.74], [1.53, 0.01, 36.82], [3.06, 1.64, 35.87], [1.53, 4.91, 33.99], [3.06, 0.01, 33.04], [1.53, 0.0, 31.17], [3.06, 1.62, 30.22], [1.53, 1.61, 28.38], [3.06, 0.01, 27.19]], "relaxed_positions_A": [[3.06, 0.0, 6.61], [3.06, 3.27, 8.0], [1.53, 6.53, 7.74], [1.53, 2.04, 7.79], [1.53, 4.5, 7.79], [0.0, 6.53, 9.15], [3.06, 3.27, 9.9], [0.0, 6.53, 11.12], [1.53, 3.26, 11.19], [1.53, 5.24, 11.15], [1.53, 1.29, 11.15], [0.0, 3.27, 12.44], [0.0, 0.0, 13.13], [0.0, 3.27, 14.41], [1.53, 0.0, 14.41], [1.53, 1.98, 14.41], [1.53, 4.55, 14.41], [0.0, 0.0, 15.7], [0.0, 3.27, 16.39], [0.0, 0.0, 17.68], [1.53, 3.27, 17.68], [1.53, 5.24, 17.68], [1.53, 1.29, 17.68], [0.0, 3.27, 18.97], [0.0, 0.0, 19.66], [3.06, 3.27, 20.91], [1.53, 6.53, 20.99], [1.53, 1.98, 20.94], [1.53, 4.55, 20.94], [-0.0, 6.53, 22.3], [3.06, 3.27, 22.87], [3.06, 6.53, 24.4], [1.53, 3.27, 24.09], [1.53, 5.23, 24.23], [1.53, 1.31, 24.23], [3.06, 3.27, 25.4], [1.53, 1.63, 39.24], [3.06, 3.26, 38.5], [1.53, 3.27, 36.59], [3.06, 4.9, 35.64], [1.53, 1.63, 33.75], [3.06, 3.27, 32.81], [1.53, 3.27, 30.91], [3.06, 4.91, 29.98], [1.53, 4.98, 28.1], [3.06, 3.27, 27.29], [1.53, 4.9, 39.24], [3.06, -0.0, 38.5], [1.53, 0.0, 36.59], [3.06, 1.64, 35.64], [1.53, 4.9, 33.75], [3.06, 0.0, 32.81], [1.53, 0.0, 30.93], [3.06, 1.62, 29.98], [1.53, 1.55, 28.1], [3.06, 0.0, 26.81]], "largest_force_eV_per_A": 0.028}, "run_times": ["structure search with the learned potential PET-MAD and D3 (56 atoms): 189 s on 16 vCPUs (AMD EPYC).", "r²SCAN+rVV10 potentials and edges of a bulk crystal in our DFT code (6 atoms): 6 s on 16 vCPUs (AMD EPYC).", "HSE06 band edges of a bulk crystal in our DFT code (6 atoms): 16 s on 16 vCPUs (Intel Xeon).", "r²SCAN+rVV10 relaxation of a slab in our DFT code, 3 runs (20 to 56 atoms): 37 to 1,209 s each on 16 vCPUs (Intel Xeon).", "r²SCAN+rVV10 single point of a slab in our DFT code, 3 runs (20 to 56 atoms): 32 to 298 s each on 16 vCPUs (Intel Xeon)."]}